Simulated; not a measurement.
{"material": "Fmmm Cs₂P₃(111) on Pnma GeS(100)", "family": "junctions of semiconductors and insulators", "design": {"substrate": "GeS", "film": "Cs2P3", "fit": 1}, "method": "One abrupt interface between two stoichiometric slabs in vacuum, at 0 K, with the film strained to the substrate. Indices are on the axes of each space group's standard setting. Each crystal was relaxed beforehand in r²SCAN+rVV10 in VASP. The learned potential PET-MAD ranked its faces and endings, and with D3 chose the arrangement, and but for magnetic metals and some other magnets set the film's thinning and inner displacements and each slab's far face, which DFT holds as they are. r²SCAN+rVV10 in our DFT code (PAW, 480 eV, dipole correction) relaxed up to 6 Å on each side of the interface, and the same atoms of each slab alone, for up to three pairs of endings. The values are those of the pair with the highest work of separation less the cost of its two cuts, which is the potential's less what the bare slabs gain in DFT. Band edges are those of the unstrained bulk crystals in HSE06, plus any spin–orbit shift from r²SCAN in VASP, lined up by the atoms' potentials in each slab's middle, and followed to the interface along any field there.", "check_against_measurements": {"summary": "The valence offsets were compared with published measurements on 103 pairs, whatever face was measured, and the conduction offsets on 40, many of them derived from measured gaps. They were 0.91 and 0.93 eV off (root mean square). Half of the valence offsets were within 0.38 eV, but 19 missed by over 1 eV, and the worst by 3.9 eV. Sorted afterwards, those with a face that is said to be made neutral by a partly filled plane, or with a warning of a field, did no better than predicting no change, and those with a gap of over 6 eV were about 1.2 eV off. The work and the dipole are unchecked. About a fifth of the library was added after this comparison: most of its magnets, ordered alloys and semimetals, every crystal of over 24 atoms, and those with Pr, Nd or a noble gas.", "properties": {"valence offset": {"bar": "missed, with a mean error in a change of 0.92 eV, against a bar of 0.35 and 1.76 for predicting no change", "least_change_taken_as_resolved": "0.95 eV"}, "conduction offset": {"bar": "missed, with a mean error in a change of 0.70 eV, against a bar of 0.35 and 1.42 for predicting no change", "least_change_taken_as_resolved": "0.95 eV"}}}, "known_limit": "Our DFT code often warns that a k-mesh, which is shifted off Γ, lacks the crystal's symmetry. For 107 bulk crystals with that warning, the HSE06 gaps were within 0.1 eV of VASP's. Its effect on the slabs is untested.", "warnings": ["Nothing tests how far the two crystals would react in time, or whether this interface could be grown. Other faces, endings or oxygen contents can give very different values."], "substrate": {"formula": "GeS", "space_group": "Pnma", "lattice_lengths_A": [10.519, 3.602, 4.409], "face": "(100)", "cells_in_the_ending": 1, "outer_planes_before_relaxing": "GeS, GeS at 2.5 Å", "on_the_relaxed_bare_face": "each element's outermost atom lies at a depth of 0.0 Å for Ge and 0.3 Å for S", "hse06_gap_eV": 1.69, "r2scan_rvv10_gap_without_spin_orbit_coupling_eV": 1.3, "spin_orbit_coupling_included": true, "bare_ionisation_energy_eV": 5.16, "bare_electron_affinity_eV": 3.47}, "film": {"formula": "Cs2P3", "space_group": "Fmmm", "lattice_lengths_A": [9.42, 9.976, 14.971], "face": "(111)", "cells_in_the_ending": 1, "outer_planes_before_relaxing": "Cs₂P, P₂ at 1.0 Å, P₂ at 2.6 Å", "on_the_relaxed_bare_face": "each element's outermost atom lies at a depth of 0.0 Å for Cs and 0.0 Å for P", "note": "The lattice lengths are the unstrained crystal's, and the bare levels the strained film's.", "hse06_gap_eV": 1.39, "r2scan_rvv10_gap_without_spin_orbit_coupling_eV": 1.02, "spin_orbit_coupling_included": true, "bare_ionisation_energy_eV": 2.68, "bare_electron_affinity_eV": 1.29}, "fit": "2 cells of Cs₂P₃(111) on 7 of GeS(100), with [10-1] along [02-1], in 111.2 Å² and 220 atoms; the film is strained by +3.1% and −4.6% in the plane and +0.8% along its normal", "values": {"valence_offset_eV": 0.86, "conduction_offset_eV": 0.56, "work_of_separation_J_per_m2": 0.38, "shortest_distance_across_A": 2.54, "interface_dipole_eV": -1.62, "alignment": "staggered (type II), with the lower conduction edge in GeS and the higher valence edge in Cs₂P₃"}, "standard_errors": {}, "definitions": {"valence_offset_eV": "The film's valence edge less the substrate's.", "conduction_offset_eV": "The film's conduction edge less the substrate's.", "work_of_separation_J_per_m2": "The energy to part the interface into two relaxed slabs, with the film still strained.", "shortest_distance_across_A": "The shortest distance between an atom of the substrate and one of the film.", "interface_dipole_eV": "How far joining raises the film's levels against the substrate's, from where a common vacuum level puts them."}, "search": ["the learned potential PET-MAD, with D3's dispersion, relaxed 32 placings, and has a work of separation of 0.44 J/m² for this one", "GeS ends, before relaxing and in one cell of its face, in GeS, GeS at 2.5 Å", "Cs₂P₃ ends, before relaxing and in one cell of its face, in Cs₂P, P₂ at 1.0 Å, P₂ at 2.6 Å"], "other_endings": [], "bonding": "shortest distance across 2.54 Å (P–Ge, the film's atom first); contacts within 1.17 times their covalent radii and 0.7 Å of both atoms' shortest: P–Ge 0.9 per nm² at 2.54 Å, Cs–Ge 5.4 per nm² at 3.46–4.06 Å, Cs–S 5.4 per nm² at 3.47–4.06 Å", "structure": {"cell_A": [[-7.204, 4.409, 0.0], [-3.602, -13.228, 0.0], [0.0, 0.0, 64.0]], "symbols": "Ge S S Ge Ge S S Ge Ge S S Ge Ge S S Ge Ge S S Ge Ge S S Ge Ge S S Ge Ge S S Ge Ge S S Ge Ge S S Ge Ge S S Ge Ge S S Ge Ge S S Ge Ge S S Ge Ge S S Ge Ge S S Ge Ge S S Ge Ge S S Ge Ge S S Ge Ge S S Ge Ge S S Ge Ge S S Ge Ge S S Ge Ge S S Ge Ge S S Ge Ge S S Ge Ge S S Ge Ge S S Ge Ge S S Ge Ge S S Ge Ge S S Ge Ge S S Ge Ge S S Ge Ge S S Ge Ge S S Ge Cs P Cs P P P P Cs P Cs Cs P Cs P P P P Cs P Cs Cs P Cs P P P P Cs P Cs Cs P Cs P P P P Cs P Cs Cs P Cs P P P P Cs P Cs Cs P Cs P P P P Cs P Cs Cs P Cs P P P P Cs P Cs Cs P Cs P P P P Cs P Cs", "substrate_atoms": 140, "positions_from_the_learned_potential_A": [[-4.5, -6.17, 7.28], [-6.3, -4.57, 7.6], [-4.5, -6.76, 9.63], [-6.3, -8.36, 9.93], [-4.5, -4.99, 12.65], [-6.3, -6.58, 12.94], [-4.5, -8.79, 15.01], [-6.3, -7.19, 15.31], [-4.5, -6.03, 17.91], [-6.3, -4.44, 18.2], [-4.5, -6.64, 20.27], [-6.3, -8.24, 20.57], [-4.5, -4.99, 23.17], [-6.3, -6.58, 23.46], [-4.5, -8.79, 25.53], [-6.3, -7.19, 25.83], [-4.51, -6.19, 28.58], [-6.29, -4.58, 28.86], [-4.5, -6.9, 30.97], [-6.32, -8.49, 31.2], [-4.5, -1.76, 7.28], [-6.3, -0.16, 7.6], [-4.5, -2.35, 9.63], [-6.3, -3.95, 9.93], [-4.5, -0.58, 12.65], [-6.3, -2.17, 12.94], [-4.5, -4.38, 15.01], [-6.3, -2.78, 15.31], [-4.5, -1.63, 17.91], [-6.3, -0.03, 18.2], [-4.5, -2.24, 20.27], [-6.3, -3.83, 20.57], [-4.5, -0.58, 23.17], [-6.3, -2.17, 23.46], [-4.5, -4.38, 25.53], [-6.3, -2.78, 25.83], [-4.5, -1.78, 28.51], [-6.32, -0.18, 28.84], [-4.49, -2.33, 30.88], [-6.27, -3.92, 31.16], [-4.5, 2.65, 7.28], [-9.9, -8.98, 7.6], [-4.5, 2.06, 9.63], [-6.3, 0.46, 9.93], [-8.1, -9.4, 12.65], [-6.3, 2.24, 12.94], [-4.5, 0.03, 15.01], [-6.3, 1.63, 15.31], [-8.1, -10.44, 17.91], [-9.91, -8.85, 18.2], [-4.5, 2.17, 20.27], [-6.3, 0.58, 20.57], [-8.1, -9.4, 23.17], [-6.3, 2.24, 23.46], [-4.5, 0.03, 25.53], [-6.3, 1.63, 25.83], [-4.53, 2.67, 28.54], [-9.9, -8.96, 28.89], [-4.51, 1.97, 30.92], [-6.33, 0.34, 31.15], [-8.11, -1.76, 7.28], [-2.7, -4.57, 7.6], [-8.1, -2.35, 9.63], [-2.7, -8.36, 9.93], [-8.1, -0.58, 12.65], [-2.7, -6.58, 12.94], [-8.1, -4.38, 15.01], [-2.7, -7.19, 15.31], [-8.1, -1.63, 17.91], [-2.7, -4.44, 18.2], [-8.1, -2.24, 20.27], [-2.7, -8.24, 20.57], [-8.1, -0.58, 23.17], [-2.7, -6.58, 23.46], [-8.1, -4.38, 25.53], [-2.7, -7.19, 25.83], [-8.13, -1.77, 28.53], [-2.72, -4.59, 28.87], [-8.12, -2.42, 30.91], [-2.69, -8.54, 31.07], [-0.9, -1.76, 7.28], [-2.7, -0.16, 7.6], [-0.9, -2.35, 9.63], [-2.7, -3.95, 9.93], [-0.9, -0.58, 12.65], [-2.7, -2.17, 12.94], [-8.1, 0.03, 15.01], [-2.7, -2.78, 15.31], [-0.9, -1.63, 17.91], [-2.7, -0.03, 18.2], [-0.9, -2.24, 20.27], [-2.7, -3.83, 20.57], [-0.9, -0.58, 23.17], [-2.7, -2.17, 23.46], [-8.1, 0.03, 25.53], [-2.7, -2.78, 25.83], [-0.87, -1.75, 28.52], [-2.68, -0.15, 28.83], [-0.91, -2.44, 30.89], [-2.75, -4.0, 31.21], [-4.5, -10.58, 7.28], [-6.3, -8.98, 7.6], [-4.5, -11.17, 9.63], [-2.7, 0.46, 9.93], [-4.5, -9.4, 12.65], [-6.3, -10.99, 12.94], [-0.9, 0.03, 15.01], [-2.7, 1.63, 15.31], [-4.5, -10.44, 17.91], [-6.3, -8.85, 18.2], [-4.5, -11.05, 20.27], [-2.7, 0.58, 20.57], [-4.5, -9.4, 23.17], [-6.3, -10.99, 23.46], [-0.9, 0.03, 25.53], [-2.7, 1.63, 25.83], [-4.51, -10.62, 28.52], [-6.31, -9.0, 28.86], [-4.49, -11.17, 30.91], [-2.67, 0.42, 31.12], [-8.11, -6.17, 7.28], [-2.7, -8.98, 7.6], [-8.1, -6.76, 9.63], [-9.9, -8.36, 9.93], [-8.1, -4.99, 12.65], [-9.91, -6.58, 12.94], [-8.1, -8.79, 15.01], [-9.91, -7.19, 15.31], [-8.1, -6.03, 17.91], [-2.7, -8.85, 18.2], [-8.1, -6.64, 20.27], [-9.91, -8.24, 20.57], [-8.1, -4.99, 23.17], [-9.91, -6.58, 23.46], [-8.1, -8.79, 25.53], [-9.91, -7.19, 25.83], [-8.07, -6.22, 28.55], [-2.69, -9.01, 28.78], [-8.08, -6.8, 30.94], [-9.89, -8.34, 31.26], [-3.85, -11.91, 56.72], [-2.21, -1.71, 56.62], [-7.64, -9.85, 56.44], [-7.5, 2.25, 55.8], [-3.4, -0.14, 55.79], [-6.76, 3.38, 54.12], [-2.7, 0.96, 54.08], [-4.36, -8.99, 53.32], [-4.35, -12.67, 53.28], [-8.09, -6.91, 53.12], [-6.32, 3.27, 50.46], [-6.46, -8.61, 50.34], [-2.84, 0.88, 50.27], [-4.52, -9.06, 49.56], [-7.65, -7.07, 49.46], [-5.56, 0.88, 47.89], [-1.49, -1.54, 47.78], [-3.16, -11.49, 47.09], [-6.75, 2.43, 47.01], [-6.88, -9.46, 46.88], [-5.02, 0.78, 44.19], [-5.16, -11.11, 44.07], [-1.54, -1.61, 43.99], [-3.22, -11.56, 43.29], [-6.34, -9.57, 43.18], [-9.66, -6.03, 41.62], [-5.59, -8.45, 41.51], [-9.07, -9.58, 40.81], [-5.44, -0.07, 40.74], [-5.58, -11.96, 40.6], [-9.18, -6.16, 37.93], [-0.35, -0.42, 37.81], [-5.73, -8.54, 37.68], [-9.23, -9.68, 36.98], [-5.16, -12.12, 36.93], [-8.51, -8.54, 35.32], [-4.4, -10.94, 35.31], [-4.25, 1.2, 34.34], [-9.69, -6.97, 34.49], [-0.84, -1.21, 34.15], [-5.65, -3.09, 56.72], [-7.62, -6.12, 56.62], [-2.24, -5.44, 56.44], [-5.7, -6.57, 55.8], [-8.8, -4.55, 55.79], [-4.96, -5.44, 54.12], [-8.1, -3.44, 54.08], [-6.17, -0.17, 53.32], [-6.15, -3.86, 53.28], [-2.69, -2.5, 53.12], [-4.52, -5.54, 50.46], [-8.26, 0.21, 50.34], [-8.25, -3.53, 50.27], [-6.32, -0.25, 49.56], [-2.24, -2.66, 49.46], [-3.76, -7.94, 47.89], [-6.9, -5.95, 47.78], [-4.97, -2.67, 47.09], [-4.94, -6.39, 47.01], [-1.48, -5.05, 46.88], [-3.22, -8.04, 44.19], [-6.96, -2.29, 44.07], [-6.94, -6.02, 43.99], [-5.02, -2.74, 43.29], [-8.14, -0.75, 43.18], [-4.26, -1.62, 41.62], [-7.39, 0.37, 41.51], [-3.66, -5.17, 40.81], [-3.64, -8.89, 40.74], [-7.38, -3.14, 40.6], [-3.76, -1.77, 37.96], [-5.74, -4.86, 37.84], [-7.46, 0.28, 37.67], [-3.8, -5.31, 37.05], [-6.92, -3.33, 36.93], [-3.05, -4.17, 35.4], [-6.14, -2.18, 35.31], [-2.31, -7.51, 34.36], [-4.23, -2.64, 34.51], [-6.17, -5.82, 34.19]], "relaxed_positions_A": [[-4.5, -6.17, 7.28], [-6.3, -4.57, 7.6], [-4.5, -6.76, 9.63], [-6.3, -8.36, 9.93], [-4.5, -4.99, 12.65], [-6.3, -6.58, 12.94], [-4.5, -8.79, 15.01], [-6.3, -7.19, 15.31], [-4.5, -6.03, 17.91], [-6.3, -4.44, 18.2], [-4.5, -6.64, 20.27], [-6.3, -8.24, 20.57], [-4.5, -4.99, 23.17], [-6.3, -6.58, 23.46], [-4.5, -8.79, 25.53], [-6.3, -7.19, 25.83], [-4.51, -6.15, 28.55], [-6.29, -4.56, 28.82], [-4.49, -6.84, 30.92], [-6.35, -8.43, 31.16], [-4.5, -1.76, 7.28], [-6.3, -0.16, 7.6], [-4.5, -2.35, 9.63], [-6.3, -3.95, 9.93], [-4.5, -0.58, 12.65], [-6.3, -2.17, 12.94], [-4.5, -4.38, 15.01], [-6.3, -2.78, 15.31], [-4.5, -1.63, 17.91], [-6.3, -0.03, 18.2], [-4.5, -2.24, 20.27], [-6.3, -3.83, 20.57], [-4.5, -0.58, 23.17], [-6.3, -2.17, 23.46], [-4.5, -4.38, 25.53], [-6.3, -2.78, 25.83], [-4.46, -1.65, 28.43], [-6.31, -0.1, 28.74], [-4.46, -2.22, 30.76], [-6.23, -3.81, 31.11], [-4.5, 2.65, 7.28], [-9.9, -8.98, 7.6], [-4.5, 2.06, 9.63], [-6.3, 0.46, 9.93], [-8.1, -9.4, 12.65], [-6.3, 2.24, 12.94], [-4.5, 0.03, 15.01], [-6.3, 1.63, 15.31], [-8.1, -10.44, 17.91], [-9.91, -8.85, 18.2], [-4.5, 2.17, 20.27], [-6.3, 0.58, 20.57], [-8.1, -9.4, 23.17], [-6.3, 2.24, 23.46], [-4.5, 0.03, 25.53], [-6.3, 1.63, 25.83], [-4.59, 2.8, 28.44], [-9.91, -8.88, 28.78], [-4.52, 2.06, 30.84], [-6.33, 0.47, 31.05], [-8.11, -1.76, 7.28], [-2.7, -4.57, 7.6], [-8.1, -2.35, 9.63], [-2.7, -8.36, 9.93], [-8.1, -0.58, 12.65], [-2.7, -6.58, 12.94], [-8.1, -4.38, 15.01], [-2.7, -7.19, 15.31], [-8.1, -1.63, 17.91], [-2.7, -4.44, 18.2], [-8.1, -2.24, 20.27], [-2.7, -8.24, 20.57], [-8.1, -0.58, 23.17], [-2.7, -6.58, 23.46], [-8.1, -4.38, 25.53], [-2.7, -7.19, 25.83], [-8.12, -1.7, 28.48], [-2.73, -4.54, 28.79], [-8.1, -2.34, 30.84], [-2.68, -8.45, 30.99], [-0.9, -1.76, 7.28], [-2.7, -0.16, 7.6], [-0.9, -2.35, 9.63], [-2.7, -3.95, 9.93], [-0.9, -0.58, 12.65], [-2.7, -2.17, 12.94], [-8.1, 0.03, 15.01], [-2.7, -2.78, 15.31], [-0.9, -1.63, 17.91], [-2.7, -0.03, 18.2], [-0.9, -2.24, 20.27], [-2.7, -3.83, 20.57], [-0.9, -0.58, 23.17], [-2.7, -2.17, 23.46], [-8.1, 0.03, 25.53], [-2.7, -2.78, 25.83], [-0.82, -1.59, 28.4], [-2.66, -0.02, 28.75], [-0.9, -2.34, 30.77], [-2.72, -3.88, 31.13], [-4.5, -10.58, 7.28], [-6.3, -8.98, 7.6], [-4.5, -11.17, 9.63], [-2.7, 0.46, 9.93], [-4.5, -9.4, 12.65], [-6.3, -10.99, 12.94], [-0.9, 0.03, 15.01], [-2.7, 1.63, 15.31], [-4.5, -10.44, 17.91], [-6.3, -8.85, 18.2], [-4.5, -11.05, 20.27], [-2.7, 0.58, 20.57], [-4.5, -9.4, 23.17], [-6.3, -10.99, 23.46], [-0.9, 0.03, 25.53], [-2.7, 1.63, 25.83], [-4.52, -10.57, 28.57], [-6.33, -8.91, 28.81], [-4.54, -10.96, 30.96], [-2.65, 0.56, 31.06], [-8.11, -6.17, 7.28], [-2.7, -8.98, 7.6], [-8.1, -6.76, 9.63], [-9.9, -8.36, 9.93], [-8.1, -4.99, 12.65], [-9.91, -6.58, 12.94], [-8.1, -8.79, 15.01], [-9.91, -7.19, 15.31], [-8.1, -6.03, 17.91], [-2.7, -8.85, 18.2], [-8.1, -6.64, 20.27], [-9.91, -8.24, 20.57], [-8.1, -4.99, 23.17], [-9.91, -6.58, 23.46], [-8.1, -8.79, 25.53], [-9.91, -7.19, 25.83], [-8.1, -6.22, 28.63], [-2.68, -8.96, 28.71], [-8.05, -6.64, 31.04], [-9.9, -7.97, 31.87], [-3.9, -11.94, 56.47], [-2.27, -1.74, 56.37], [-7.7, -9.88, 56.19], [-7.55, 2.22, 55.55], [-3.45, -0.17, 55.54], [-6.82, 3.35, 53.87], [-2.75, 0.94, 53.83], [-4.42, -9.02, 53.07], [-4.4, -12.7, 53.03], [-8.14, -6.94, 52.88], [-6.38, 3.24, 50.21], [-6.51, -8.64, 50.09], [-2.9, 0.85, 50.02], [-4.57, -9.09, 49.31], [-7.7, -7.1, 49.21], [-5.62, 0.85, 47.64], [-1.55, -1.57, 47.53], [-3.22, -11.52, 46.84], [-6.8, 2.4, 46.76], [-6.94, -9.49, 46.63], [-5.07, 0.75, 43.94], [-5.21, -11.14, 43.82], [-1.59, -1.64, 43.74], [-3.27, -11.59, 43.04], [-6.4, -9.6, 42.94], [-9.72, -6.06, 41.37], [-5.65, -8.48, 41.26], [-9.12, -9.6, 40.56], [-5.5, -0.1, 40.49], [-5.63, -11.99, 40.35], [-9.22, -6.07, 37.59], [-0.31, -0.33, 37.49], [-5.73, -8.5, 37.44], [-9.19, -9.56, 36.67], [-5.14, -12.05, 36.63], [-8.5, -8.51, 34.91], [-4.55, -10.99, 34.85], [-4.36, 1.1, 34.27], [-9.71, -6.86, 34.15], [-0.88, -1.34, 34.1], [-5.7, -3.12, 56.47], [-7.67, -6.15, 56.37], [-2.29, -5.47, 56.19], [-5.75, -6.6, 55.55], [-8.86, -4.58, 55.54], [-5.02, -5.47, 53.87], [-8.15, -3.47, 53.83], [-6.22, -0.2, 53.07], [-6.2, -3.89, 53.03], [-2.74, -2.53, 52.88], [-4.57, -5.57, 50.21], [-8.32, 0.18, 50.09], [-8.3, -3.56, 50.02], [-6.38, -0.28, 49.31], [-2.3, -2.69, 49.21], [-3.82, -7.97, 47.64], [-6.95, -5.98, 47.53], [-5.02, -2.7, 46.84], [-5.0, -6.42, 46.76], [-1.53, -5.08, 46.63], [-3.27, -8.07, 43.94], [-7.01, -2.32, 43.82], [-7.0, -6.05, 43.74], [-5.07, -2.77, 43.04], [-8.2, -0.78, 42.94], [-4.31, -1.65, 41.37], [-7.45, 0.34, 41.26], [-3.72, -5.2, 40.56], [-3.7, -8.92, 40.49], [-7.43, -3.17, 40.35], [-3.79, -1.83, 37.75], [-5.74, -4.86, 37.64], [-7.46, 0.3, 37.51], [-3.77, -5.31, 36.87], [-6.91, -3.29, 36.73], [-3.0, -4.14, 35.24], [-6.12, -2.14, 35.1], [-2.26, -7.41, 34.26], [-4.21, -2.65, 34.28], [-6.1, -5.72, 34.16]], "largest_force_eV_per_A": 0.079}, "run_times": ["structure search with the learned potential PET-MAD and D3 (220 atoms): 427 s on 16 vCPUs (AMD EPYC).", "r²SCAN+rVV10 potentials and edges of a bulk crystal in our DFT code, 2 runs (8 to 10 atoms): 6 to 7 s each on 16 vCPUs (AMD EPYC, Intel Xeon).", "HSE06 band edges of a bulk crystal in our DFT code, 2 runs (8 to 10 atoms): 6 to 12 s each on 16 vCPUs (AMD EPYC, Intel Xeon).", "r²SCAN+rVV10 relaxation of a slab in our DFT code, 3 runs (80 to 220 atoms): 159 to 1,219 s each on 16 vCPUs (AMD EPYC, Intel Xeon).", "r²SCAN+rVV10 single point of a slab in our DFT code (220 atoms): 188 s on 60 vCPUs (Intel Xeon).", "r²SCAN+rVV10 single point of a slab in our DFT code, 2 runs (80 to 140 atoms): 176 to 203 s each on 16 vCPUs (Intel Xeon)."]}